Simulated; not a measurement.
{"material": "P6₃mc BeO(10-10) on P-3m1 Ag₂BaS₂(10-11)", "family": "junctions of semiconductors and insulators", "design": {"substrate": "Ag2BaS2", "film": "BeO", "fit": 1}, "method": "One abrupt interface between two stoichiometric slabs in vacuum, at 0 K, with the film strained to the substrate. Indices are on the axes of each space group's standard setting. Each crystal was relaxed beforehand in r²SCAN+rVV10 in VASP. The learned potential PET-MAD ranked its faces and endings, and with D3 chose the arrangement, and but for magnetic metals and some other magnets set the film's thinning and inner displacements and each slab's far face, which DFT holds as they are. r²SCAN+rVV10 in our DFT code (PAW, 480 eV, dipole correction) relaxed up to 6 Å on each side of the interface, and the same atoms of each slab alone, for up to three pairs of endings. The values are those of the pair with the highest work of separation less the cost of its two cuts, which is the potential's less what the bare slabs gain in DFT. Band edges are those of the unstrained bulk crystals in HSE06, plus any spin–orbit shift from r²SCAN in VASP, lined up by the atoms' potentials in each slab's middle, and followed to the interface along any field there.", "check_against_measurements": {"summary": "The valence offsets were compared with published measurements on 103 pairs, whatever face was measured, and the conduction offsets on 40, many of them derived from measured gaps. They were 0.91 and 0.93 eV off (root mean square). Half of the valence offsets were within 0.38 eV, but 19 missed by over 1 eV, and the worst by 3.9 eV. Sorted afterwards, those with a face that is said to be made neutral by a partly filled plane, or with a warning of a field, did no better than predicting no change, and those with a gap of over 6 eV were about 1.2 eV off. The work and the dipole are unchecked. About a fifth of the library was added after this comparison: most of its magnets, ordered alloys and semimetals, every crystal of over 24 atoms, and those with Pr, Nd or a noble gas.", "properties": {"valence offset": {"bar": "missed, with a mean error in a change of 0.92 eV, against a bar of 0.35 and 1.76 for predicting no change", "least_change_taken_as_resolved": "0.95 eV"}, "conduction offset": {"bar": "missed, with a mean error in a change of 0.70 eV, against a bar of 0.35 and 1.42 for predicting no change", "least_change_taken_as_resolved": "0.95 eV"}}}, "warnings": ["Nothing tests how far the two crystals would react in time, or whether this interface could be grown. Other faces, endings or oxygen contents can give very different values."], "substrate": {"formula": "Ag2BaS2", "space_group": "P-3m1", "lattice_lengths_A": [4.353, 4.353, 7.203], "face": "(10-11)", "cells_in_the_ending": 1, "outer_planes_before_relaxing": "Ag, BaS at 0.8 Å, S at 1.2 Å, Ag at 1.9 Å", "on_the_relaxed_bare_face": "each element's outermost atom lies at a depth of 0.0 Å for S, 0.2 Å for Ag and 0.3 Å for Ba", "hse06_gap_eV": 1.99, "r2scan_rvv10_gap_without_spin_orbit_coupling_eV": 1.36, "spin_orbit_coupling_included": true, "bare_ionisation_energy_eV": 4.83, "bare_electron_affinity_eV": 2.84}, "film": {"formula": "BeO", "space_group": "P6_3mc", "lattice_lengths_A": [2.689, 2.689, 4.366], "face": "(10-10)", "cells_in_the_ending": 1, "outer_planes_before_relaxing": "BeO, BeO at 0.8 Å, BeO at 2.3 Å", "on_the_relaxed_bare_face": "each element's outermost atom lies at a depth of 0.0 Å for O and 0.2 Å for Be", "note": "The lattice lengths are the unstrained crystal's, and the bare levels the strained film's.", "hse06_gap_eV": 9.59, "r2scan_rvv10_gap_without_spin_orbit_coupling_eV": 8.51, "spin_orbit_coupling_included": false, "bare_ionisation_energy_eV": 8.49, "bare_electron_affinity_eV": -1.1}, "fit": "6 cells of BeO(10-10) on 2 of Ag₂BaS₂(10-11), with [0001] along [1-210], in 70.8 Å² and 238 atoms; the film is strained by +0.8% and −0.3% in the plane and −0.1% along its normal", "values": {"valence_offset_eV": -3.29, "conduction_offset_eV": 4.31, "work_of_separation_J_per_m2": 0.61, "shortest_distance_across_A": 2.48, "interface_dipole_eV": 0.37, "alignment": "straddling (type I), with the lower conduction edge in Ag₂BaS₂ and the higher valence edge in Ag₂BaS₂"}, "standard_errors": {}, "definitions": {"valence_offset_eV": "The film's valence edge less the substrate's.", "conduction_offset_eV": "The film's conduction edge less the substrate's.", "work_of_separation_J_per_m2": "The energy to part the interface into two relaxed slabs, with the film still strained.", "shortest_distance_across_A": "The shortest distance between an atom of the substrate and one of the film.", "interface_dipole_eV": "How far joining raises the film's levels against the substrate's, from where a common vacuum level puts them."}, "search": ["the learned potential PET-MAD, with D3's dispersion, relaxed 32 placings, and has a work of separation of 0.74 J/m² for this one", "Ag₂BaS₂ ends, before relaxing and in one cell of its face, in Ag, BaS at 0.8 Å, S at 1.2 Å, Ag at 1.9 Å", "BeO ends, before relaxing and in one cell of its face, in BeO, BeO at 0.8 Å, BeO at 2.3 Å"], "other_endings": [], "bonding": "shortest distance across 2.48 Å (Be–S, the film's atom first); contacts within 1.17 times their covalent radii and 0.7 Å of both atoms' shortest: O–Ba 5.7 per nm² at 2.85–2.92 Å, Be–Ba 5.7 per nm² at 3.16–3.34 Å", "structure": {"cell_A": [[4.353, 0.0, 0.0], [0.0, 16.259, 0.0], [0.0, 0.0, 51.2]], "symbols": "Ag S Ba S Ag Ag S Ba S Ag Ag S Ba S Ag Ag S Ba S Ag Ag S Ba S Ag Ag S Ba S Ag Ag S Ba S Ag Ag S Ba S Ag Ag S Ba S Ag Ag S Ba S Ag Ag S Ba S Ag Ag S Ba S Ag Ag S Ba S Ag Ag S Ba S Ag Be O Be O Be O Be O Be O Be O Be O Be O Be O Be O Be O Be O Be O Be O Be O Be O Be O Be O Be O Be O Be O Be O Be O Be O Be O Be O Be O Be O Be O Be O Be O Be O Be O Be O Be O Be O Be O Be O Be O Be O Be O Be O Be O Be O Be O Be O Be O Be O Be O Be O Be O Be O Be O Be O Be O Be O Be O Be O Be O Be O Be O Be O Be O Be O Be O Be O Be O Be O Be O Be O Be O Be O Be O Be O Be O Be O Be O Be O Be O Be O Be O Be O Be O Be O", "substrate_atoms": 70, "positions_from_the_learned_potential_A": [[4.35, 2.37, 6.9], [2.18, 3.65, 6.71], [4.35, 5.8, 6.97], [2.17, 7.98, 7.34], [2.18, 1.09, 8.22], [2.18, 3.97, 9.31], [4.35, 5.31, 10.09], [2.17, 7.5, 10.42], [2.18, 1.63, 10.73], [0.0, 2.96, 11.39], [4.35, 5.7, 12.79], [2.18, 7.05, 13.5], [2.18, 1.14, 13.76], [4.35, 3.35, 14.02], [2.18, 4.71, 14.73], [2.18, 7.45, 16.13], [2.18, 0.67, 16.84], [0.0, 2.89, 17.1], [2.18, 5.1, 17.36], [0.0, 6.45, 18.07], [2.18, 1.07, 19.47], [0.0, 2.42, 20.18], [2.18, 4.63, 20.44], [4.35, 6.85, 20.7], [0.0, 0.07, 21.41], [4.35, 2.81, 22.81], [2.13, 4.15, 23.44], [4.28, 6.39, 23.85], [0.16, 0.5, 24.1], [2.36, 1.69, 24.92], [2.39, 4.46, 25.87], [3.98, 6.01, 26.92], [0.52, 0.0, 27.47], [2.73, 2.22, 27.48], [0.47, 3.68, 27.61], [2.18, 10.5, 6.9], [4.35, 11.78, 6.71], [2.18, 13.93, 6.97], [4.35, 16.11, 7.34], [4.35, 9.22, 8.22], [4.35, 12.1, 9.31], [2.18, 13.44, 10.09], [4.35, 15.63, 10.42], [4.35, 9.76, 10.73], [2.18, 11.09, 11.39], [2.18, 13.83, 12.79], [0.0, 15.18, 13.5], [0.0, 9.27, 13.76], [2.18, 11.48, 14.02], [0.0, 12.84, 14.73], [4.35, 15.58, 16.13], [0.0, 8.8, 16.84], [2.18, 11.02, 17.1], [4.35, 13.23, 17.36], [2.18, 14.58, 18.07], [4.35, 9.2, 19.47], [2.18, 10.55, 20.18], [-0.0, 12.76, 20.44], [2.18, 14.98, 20.7], [2.18, 8.2, 21.41], [2.18, 10.94, 22.81], [0.07, 12.31, 23.41], [2.26, 14.56, 23.88], [2.04, 8.6, 24.04], [4.2, 9.82, 24.82], [4.1, 12.57, 25.84], [2.61, 14.16, 26.97], [1.7, 8.16, 27.34], [3.89, 10.36, 27.35], [1.75, 11.76, 27.49], [0.58, 2.79, 44.27], [3.45, 2.79, 44.49], [2.91, 1.44, 43.86], [1.26, 1.44, 43.8], [0.71, 1.44, 42.17], [3.43, 1.44, 42.2], [2.91, 2.79, 41.46], [1.25, 2.79, 41.45], [0.72, 2.79, 39.9], [3.43, 2.79, 39.89], [2.89, 1.44, 39.12], [1.25, 1.44, 39.12], [0.72, 1.44, 37.57], [3.43, 1.44, 37.57], [2.89, 2.79, 36.8], [1.25, 2.79, 36.8], [0.72, 2.79, 35.24], [3.43, 2.79, 35.24], [2.89, 1.44, 34.47], [1.25, 1.44, 34.47], [0.71, 1.44, 32.93], [3.42, 1.43, 32.9], [2.86, 0.1, 32.17], [1.23, 0.08, 32.17], [0.69, 2.78, 30.56], [3.39, 2.8, 30.58], [2.72, 1.5, 29.88], [1.19, 1.42, 29.9], [0.58, 5.5, 44.27], [3.45, 5.5, 44.49], [2.91, 4.15, 43.86], [1.26, 4.15, 43.8], [0.71, 4.15, 42.17], [3.43, 4.15, 42.2], [2.91, 5.5, 41.46], [1.25, 5.5, 41.45], [0.72, 5.5, 39.9], [3.43, 5.5, 39.89], [2.89, 4.15, 39.12], [1.25, 4.15, 39.12], [0.72, 4.15, 37.57], [3.43, 4.15, 37.57], [2.89, 5.5, 36.8], [1.25, 5.5, 36.8], [0.72, 5.5, 35.24], [3.43, 5.5, 35.24], [2.89, 4.15, 34.47], [1.25, 4.15, 34.47], [0.72, 4.15, 32.92], [3.43, 4.14, 32.91], [2.87, 2.78, 32.18], [1.24, 2.79, 32.16], [0.75, 5.51, 30.52], [3.45, 5.49, 30.58], [2.76, 4.14, 30.07], [1.26, 4.14, 29.89], [0.58, 8.21, 44.27], [3.45, 8.21, 44.49], [2.91, 6.86, 43.86], [1.26, 6.86, 43.8], [0.71, 6.86, 42.17], [3.43, 6.86, 42.2], [2.91, 8.21, 41.46], [1.25, 8.21, 41.45], [0.72, 8.21, 39.9], [3.43, 8.21, 39.89], [2.89, 6.86, 39.12], [1.25, 6.86, 39.12], [0.72, 6.86, 37.57], [3.43, 6.86, 37.57], [2.89, 8.21, 36.8], [1.25, 8.21, 36.8], [0.72, 8.21, 35.24], [3.43, 8.21, 35.24], [2.89, 6.86, 34.47], [1.25, 6.86, 34.47], [0.74, 6.85, 32.93], [3.44, 6.86, 32.9], [2.89, 5.49, 32.21], [1.26, 5.51, 32.15], [0.79, 8.22, 30.57], [3.49, 8.21, 30.55], [2.82, 6.84, 30.14], [1.34, 6.88, 29.85], [0.58, 10.92, 44.27], [3.45, 10.92, 44.49], [2.91, 9.57, 43.86], [1.26, 9.57, 43.8], [0.71, 9.57, 42.17], [3.43, 9.57, 42.2], [2.91, 10.92, 41.46], [1.25, 10.92, 41.45], [0.72, 10.92, 39.9], [3.43, 10.92, 39.89], [2.89, 9.57, 39.12], [1.25, 9.57, 39.12], [0.72, 9.57, 37.57], [3.43, 9.57, 37.57], [2.89, 10.92, 36.8], [1.25, 10.92, 36.8], [0.72, 10.92, 35.24], [3.43, 10.92, 35.24], [2.89, 9.57, 34.47], [1.25, 9.57, 34.47], [0.74, 9.57, 32.93], [3.44, 9.57, 32.91], [2.9, 8.22, 32.21], [1.28, 8.21, 32.16], [0.77, 10.91, 30.54], [3.48, 10.94, 30.6], [2.86, 9.6, 30.07], [1.36, 9.55, 29.87], [0.58, 13.63, 44.27], [3.45, 13.63, 44.49], [2.91, 12.28, 43.86], [1.26, 12.28, 43.8], [0.71, 12.28, 42.17], [3.43, 12.28, 42.2], [2.91, 13.63, 41.46], [1.25, 13.63, 41.45], [0.72, 13.63, 39.9], [3.43, 13.63, 39.89], [2.89, 12.28, 39.12], [1.25, 12.28, 39.12], [0.72, 12.28, 37.57], [3.43, 12.28, 37.57], [2.89, 13.63, 36.8], [1.25, 13.63, 36.8], [0.72, 13.63, 35.24], [3.43, 13.63, 35.24], [2.89, 12.28, 34.47], [1.25, 12.28, 34.47], [0.73, 12.28, 32.92], [3.43, 12.28, 32.91], [2.9, 10.93, 32.21], [1.27, 10.92, 32.16], [0.72, 13.63, 30.53], [3.42, 13.64, 30.57], [2.8, 12.28, 30.1], [1.3, 12.27, 29.89], [0.58, 0.08, 44.27], [3.45, 0.08, 44.49], [2.91, 14.99, 43.86], [1.26, 14.99, 43.8], [0.71, 14.99, 42.17], [3.43, 14.99, 42.2], [2.91, 0.08, 41.46], [1.25, 0.08, 41.45], [0.72, 0.08, 39.9], [3.43, 0.08, 39.89], [2.89, 14.99, 39.12], [1.25, 14.99, 39.12], [0.72, 14.99, 37.57], [3.43, 14.99, 37.57], [2.89, 0.08, 36.8], [1.25, 0.08, 36.8], [0.72, 0.08, 35.24], [3.43, 0.08, 35.24], [2.89, 14.99, 34.47], [1.25, 14.99, 34.47], [0.72, 14.99, 32.93], [3.42, 15.0, 32.89], [2.88, 13.64, 32.2], [1.25, 13.63, 32.15], [0.69, 0.09, 30.61], [3.38, 0.09, 30.48], [2.72, 14.97, 30.06], [1.22, 15.01, 29.87]], "relaxed_positions_A": [[4.35, 2.37, 6.9], [2.18, 3.65, 6.71], [4.35, 5.8, 6.97], [2.17, 7.98, 7.34], [2.18, 1.09, 8.22], [2.18, 3.97, 9.31], [4.35, 5.31, 10.09], [2.17, 7.5, 10.42], [2.18, 1.63, 10.73], [0.0, 2.96, 11.39], [4.35, 5.7, 12.79], [2.18, 7.05, 13.5], [2.18, 1.14, 13.76], [4.35, 3.35, 14.02], [2.18, 4.71, 14.73], [2.18, 7.45, 16.13], [2.18, 0.67, 16.84], [0.0, 2.89, 17.1], [2.18, 5.1, 17.36], [0.0, 6.45, 18.07], [2.18, 1.07, 19.47], [0.0, 2.42, 20.18], [2.18, 4.63, 20.44], [4.35, 6.85, 20.7], [0.0, 0.07, 21.41], [4.35, 2.81, 22.81], [2.12, 4.15, 23.45], [4.27, 6.42, 23.83], [0.16, 0.51, 24.13], [2.35, 1.75, 24.84], [2.5, 4.47, 25.84], [3.87, 6.06, 27.07], [0.55, 0.06, 27.41], [2.76, 2.25, 27.47], [0.52, 3.72, 27.54], [2.18, 10.5, 6.9], [4.35, 11.78, 6.71], [2.18, 13.93, 6.97], [4.35, 16.11, 7.34], [4.35, 9.22, 8.22], [4.35, 12.1, 9.31], [2.18, 13.44, 10.09], [4.35, 15.63, 10.42], [4.35, 9.76, 10.73], [2.18, 11.09, 11.39], [2.18, 13.83, 12.79], [0.0, 15.18, 13.5], [0.0, 9.27, 13.76], [2.18, 11.48, 14.02], [0.0, 12.84, 14.73], [4.35, 15.58, 16.13], [0.0, 8.8, 16.84], [2.18, 11.02, 17.1], [4.35, 13.23, 17.36], [2.18, 14.58, 18.07], [4.35, 9.2, 19.47], [2.18, 10.55, 20.18], [0.0, 12.76, 20.44], [2.18, 14.98, 20.7], [2.18, 8.2, 21.41], [2.18, 10.94, 22.81], [0.06, 12.3, 23.44], [2.25, 14.58, 23.85], [2.01, 8.62, 24.08], [4.17, 9.88, 24.79], [3.99, 12.59, 25.82], [2.68, 14.19, 27.1], [1.63, 8.2, 27.28], [3.82, 10.39, 27.4], [1.66, 11.81, 27.45], [0.6, 2.8, 44.24], [3.47, 2.8, 44.46], [2.93, 1.44, 43.84], [1.27, 1.44, 43.77], [0.72, 1.44, 42.15], [3.45, 1.44, 42.18], [2.92, 2.8, 41.43], [1.27, 2.8, 41.43], [0.73, 2.8, 39.87], [3.44, 2.8, 39.87], [2.91, 1.44, 39.1], [1.26, 1.44, 39.1], [0.73, 1.44, 37.55], [3.44, 1.44, 37.54], [2.91, 2.8, 36.77], [1.26, 2.8, 36.77], [0.73, 2.8, 35.22], [3.44, 2.8, 35.22], [2.91, 1.44, 34.44], [1.26, 1.44, 34.45], [0.73, 1.45, 32.89], [3.43, 1.44, 32.88], [2.87, 0.1, 32.11], [1.24, 0.08, 32.15], [0.71, 2.79, 30.53], [3.41, 2.8, 30.56], [2.74, 1.5, 29.84], [1.2, 1.42, 29.88], [0.6, 5.51, 44.24], [3.47, 5.51, 44.46], [2.93, 4.15, 43.84], [1.27, 4.15, 43.77], [0.72, 4.15, 42.15], [3.45, 4.15, 42.18], [2.92, 5.51, 41.43], [1.27, 5.51, 41.43], [0.73, 5.51, 39.87], [3.44, 5.51, 39.87], [2.91, 4.15, 39.1], [1.26, 4.15, 39.1], [0.73, 4.15, 37.55], [3.44, 4.15, 37.54], [2.91, 5.51, 36.77], [1.26, 5.51, 36.77], [0.73, 5.51, 35.22], [3.44, 5.51, 35.22], [2.91, 4.15, 34.44], [1.26, 4.15, 34.45], [0.74, 4.15, 32.88], [3.44, 4.15, 32.89], [2.88, 2.79, 32.14], [1.25, 2.8, 32.15], [0.77, 5.51, 30.48], [3.47, 5.49, 30.55], [2.8, 4.14, 30.0], [1.28, 4.15, 29.87], [0.6, 8.22, 44.24], [3.47, 8.22, 44.46], [2.93, 6.86, 43.84], [1.27, 6.86, 43.77], [0.72, 6.86, 42.15], [3.45, 6.86, 42.18], [2.92, 8.22, 41.43], [1.27, 8.22, 41.43], [0.73, 8.22, 39.87], [3.44, 8.22, 39.87], [2.91, 6.86, 39.1], [1.26, 6.86, 39.1], [0.73, 6.86, 37.55], [3.44, 6.86, 37.54], [2.91, 8.22, 36.77], [1.26, 8.22, 36.77], [0.73, 8.22, 35.22], [3.44, 8.22, 35.22], [2.91, 6.86, 34.44], [1.26, 6.86, 34.45], [0.75, 6.86, 32.89], [3.45, 6.86, 32.88], [2.91, 5.5, 32.16], [1.28, 5.51, 32.13], [0.82, 8.22, 30.53], [3.51, 8.22, 30.51], [2.87, 6.84, 30.02], [1.36, 6.88, 29.83], [0.6, 10.93, 44.24], [3.47, 10.93, 44.46], [2.93, 9.57, 43.84], [1.27, 9.57, 43.77], [0.72, 9.57, 42.15], [3.45, 9.57, 42.18], [2.92, 10.93, 41.43], [1.27, 10.93, 41.43], [0.73, 10.93, 39.87], [3.44, 10.93, 39.87], [2.91, 9.57, 39.1], [1.26, 9.57, 39.1], [0.73, 9.57, 37.55], [3.44, 9.57, 37.54], [2.91, 10.93, 36.77], [1.26, 10.93, 36.77], [0.73, 10.93, 35.22], [3.44, 10.93, 35.22], [2.91, 9.57, 34.44], [1.26, 9.57, 34.45], [0.76, 9.57, 32.89], [3.46, 9.57, 32.89], [2.92, 8.22, 32.15], [1.29, 8.21, 32.14], [0.79, 10.92, 30.5], [3.49, 10.94, 30.58], [2.9, 9.61, 29.97], [1.38, 9.56, 29.86], [0.6, 13.64, 44.24], [3.47, 13.64, 44.46], [2.93, 12.28, 43.84], [1.27, 12.28, 43.77], [0.72, 12.28, 42.15], [3.45, 12.28, 42.18], [2.92, 13.64, 41.43], [1.27, 13.64, 41.43], [0.73, 13.64, 39.87], [3.44, 13.64, 39.87], [2.91, 12.28, 39.1], [1.26, 12.28, 39.1], [0.73, 12.28, 37.55], [3.44, 12.28, 37.54], [2.91, 13.64, 36.77], [1.26, 13.64, 36.77], [0.73, 13.64, 35.22], [3.44, 13.64, 35.22], [2.91, 12.28, 34.44], [1.26, 12.28, 34.45], [0.75, 12.28, 32.88], [3.44, 12.29, 32.89], [2.92, 10.93, 32.16], [1.28, 10.92, 32.14], [0.73, 13.64, 30.49], [3.43, 13.65, 30.54], [2.83, 12.28, 30.02], [1.31, 12.28, 29.88], [0.6, 0.09, 44.24], [3.47, 0.09, 44.46], [2.93, 14.99, 43.84], [1.27, 14.99, 43.77], [0.72, 14.99, 42.15], [3.45, 14.99, 42.18], [2.92, 0.09, 41.43], [1.27, 0.09, 41.43], [0.73, 0.09, 39.87], [3.44, 0.09, 39.87], [2.91, 14.99, 39.1], [1.26, 14.99, 39.1], [0.73, 14.99, 37.55], [3.44, 14.99, 37.54], [2.91, 0.09, 36.77], [1.26, 0.09, 36.77], [0.73, 0.09, 35.22], [3.44, 0.09, 35.22], [2.91, 14.99, 34.44], [1.26, 14.99, 34.45], [0.73, 14.99, 32.89], [3.43, 15.0, 32.87], [2.89, 13.64, 32.15], [1.26, 13.64, 32.13], [0.7, 0.09, 30.57], [3.39, 0.1, 30.46], [2.75, 14.97, 29.94], [1.23, 15.02, 29.85]], "largest_force_eV_per_A": 0.055}, "run_times": ["structure search with the learned potential PET-MAD and D3 (238 atoms): 564 s on 16 vCPUs (AMD EPYC).", "r²SCAN+rVV10 potentials and edges of a bulk crystal in our DFT code, 2 runs (4 to 5 atoms): 3 to 6 s each on 16 vCPUs (AMD EPYC).", "HSE06 band edges of a bulk crystal in our DFT code, 2 runs (4 to 5 atoms): 4 to 7 s each on 16 vCPUs (AMD EPYC).", "r²SCAN+rVV10 relaxation of a slab in our DFT code, 3 runs (70 to 238 atoms): 113 to 1,207 s each on 16 vCPUs (Intel Xeon).", "r²SCAN+rVV10 single point of a slab in our DFT code, 3 runs (70 to 238 atoms): 87 to 323 s each on 16 vCPUs (Intel Xeon)."]}